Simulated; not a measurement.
{"reaction": "MoCl5 + Zn(C2H5)2 → Mo(C2H5)Cl4 + Zn(C2H5)Cl", "what": "Exchange of ligands in the gas: Cl on Mo changes places with C2H5 on the Zn of Zn(C2H5)2.", "about": "One reaction of two uncharged molecules in the gas. The first is a precursor for atomic layer or chemical vapour deposition, a fragment of one or the product of its earlier exchanges, and the other a co-reactant, etchant, by-product or radical that it may meet. Such reactions run where doses overlap, and are only analogues of those on a surface. The reaction was listed by rule, so the same pair may react faster in another way, and its molecules may never have been made. Each is taken as a monomer, though some, such as BH3 and many of Al's, dimerise. Formulas show which atoms are joined, and no multiple bonds.", "method": {"program": "PySCF 2.15.1, in Gaussian basis sets with density fitting. Elements beyond Kr have scalar-relativistic core potentials, and lighter ones no relativity.", "search": "The learned potential OrbMol-v2 searched each molecule's shapes, conformers and spins. It sought the path from random guesses with the bonds half made, and by drawing the free molecules together, and followed each saddle down on both sides. Isomers of one complex are taken to interconvert freely.", "structures": "The lowest few forms of each molecule and the lowest path's saddles were relaxed in ωB97X-D3(BJ), in def2-TZVP with def2-SVP on C and H. So were that path's intermediates, and the reactants' complex and the deepest one where the potential binds them by over 34 kJ/mol, in one whole spin. That functional also gave the harmonic vibrations (by finite differences), the dipoles, the Mayer bond orders and the Hirshfeld charges, whose free atoms are spherical, spin-restricted Hartree–Fock ones.", "energies": "Single points on those structures in def2-TZVPD, with no counterpoise correction. ωB97M-V is the main method, and each molecule has the spin that is lowest in it. Open shells are unrestricted, and so is a singlet saddle, pair's complex or molecule with a partly filled d shell, where ωB97X-D3(BJ) finds that lower. Those states were tested for stability only in that functional, from which the others start. The d⁰ molecules of Cr, Ru and Os were tested too, unless a doubt says otherwise, but are taken as open shells only where all four functionals prefer that by 8 kJ/mol or more, since exact exchange favours it. Other singlet molecules are restricted and untested. r²SCAN has no exact exchange, and usually puts barriers too low. Spin–orbit coupling is left out, but for the levels of free O, OH and halogen atoms, which are from separate first-order PBE0 runs in our DFT code.", "CCSD(T)": "On restricted Hartree–Fock orbitals with a frozen core, in def2-TZVPP, plus MP2's change on going to def2-QZVPP. It isn't extrapolated to a complete basis. Transition metals' outer s and p shells, and the d shells of Ga to Br and In to I, are correlated in these valence bases with no counterpoise correction, which overbinds their saddles and complexes (by up to 26 kJ/mol, or 39%, in a few tests in MP2).", "thermal_terms": "Ideal gases at 1 bar, of rigid rotors with unscaled harmonic vibrations, each in one conformer. The entropy of modes under about 100 cm⁻¹ is damped by Grimme's formula. All the methods share these terms.", "rates": "Transition-state theory from the free reactants over each saddle, with Eckart's tunnelling. That is in series with their meeting, as hard spheres 5 Å across, and with the products' parting, by detailed balance with such a meeting (or for a single product, with its falling apart at kT/h). They're forward rates, in the limit of high pressure, with any complex in a steady state. An error of 10 kJ/mol changes one eightfold at 300 °C. The shared entropies' error can be tenfold too, and isn't in the spread."}, "known_errors": ["Against measurements on small molecules, ωB97M-V missed three of our five marks. Its reaction enthalpies are off by 7 kJ/mol on average (8%) in 27 cases with no transition metal, which passed, and by 20 (24%) in 14 with one, which missed. Its 16 rates of abstraction are off threefold on average, which passed. Its 12 other rates are off twentyfold, and their changes between like cases by 106%, which missed. The worst are its only two of transition metals: Ti(NMe2)4 with NH3 is ten million times too slow, for no known reason, and Fe(CO)4 with H2, which changes spin, 20,000 times too fast. Its 20 activation energies are off by 7 kJ/mol (42%), which missed. In that order CCSD(T), which lacks that Ti case, is off by 6%, 16%, elevenfold, eightfold and 21%. Four more cases have no calculated rate. Nearly all the rates are of silanes and germanes, and none is of Mo, W, Ru, Rh or Ir, nor of an exchange between centres, a silylation, an addition to an oxo or a transfer of O.", "In 47 random cases with a rate, most of them small, a separate search from other random starts gave one over ten times higher in 1 (2%), by 300,000 times, and over ten times lower in 2.", "DFT refines only the potential's lowest saddle for a stage, unless that fails. "], "molecules": {"MoCl5": {"spin": "doublet", "reacting_bonds": ["Mo–Cl 2.28 Å, order 1.13"], "charges_e": ["Mo +0.65"], "dipole_D": 1.23, "symmetry_number": 2}, "Zn(C2H5)2": {"spin": "singlet", "reacting_bonds": ["Zn–C 1.96 Å, order 0.97"], "charges_e": ["Zn +0.48"], "dipole_D": 0.13, "symmetry_number": 2}, "Mo(C2H5)Cl4": {"spin": "doublet", "reacting_bonds": ["Mo–C 2.11 Å, order 1.02"], "charges_e": ["Mo +0.64"], "dipole_D": 3.54, "symmetry_number": 1}, "Zn(C2H5)Cl": {"spin": "singlet", "reacting_bonds": ["Zn–Cl 2.11 Å, order 1.02"], "charges_e": ["Zn +0.50"], "dipole_D": 2.61, "symmetry_number": 1}}, "reaction_enthalpy_at_298_K_kJ_mol": {"ωB97M-V": -111.1, "PW6B95-D3(BJ)": -104.0, "PBE0-D3(BJ)": -101.7, "r²SCAN-D4": -90.9, "CCSD(T)": -105.2, "range": "20.2 kJ/mol, 20% of their mean size", "signs": "agree"}, "of_which_zero_point_kJ_mol": 3.6, "reaction_entropy_at_298_K_J_mol_K": -12.0, "ωB97M-V_reaction_free_energy_at_1_bar_kJ_mol": {"100 °C": -106.9, "200 °C": -106.1, "300 °C": -105.4, "400 °C": -104.8}, "paths": [{"whole_spin": "doublet", "tries": 200, "path": "The lowest found. A lower one may exist.", "stages": [{"saddle_between": "the reactants' complex and the products' complex, by descents in DFT", "imaginary_mode_cm-1": "69i", "enthalpy_over_the_free_reactants_at_298_K_kJ_mol": {"ωB97M-V": -22.6, "PW6B95-D3(BJ)": -30.6, "PBE0-D3(BJ)": -24.3, "r²SCAN-D4": -26.7, "range": "8.0 kJ/mol, 31% of their mean size", "signs": "agree"}, "of_which_zero_point_kJ_mol": 1.9, "entropy_at_298_K_J_mol_K": -195.9, "parting": ["Mo–Cl 2.29 Å, order 1.04", "Zn–C 1.98 Å, order 0.89"], "forming": ["Mo–C 3.12 Å, order 0.13", "Zn–Cl 2.79 Å, order 0.10"], "charge_on_the_first_reactants_atoms_e": 0.12, "spin_on_them": 0.99, "structure_Å": "Mo 0.00 0.00 0.00; Cl -1.37 1.45 1.06; Cl -1.68 -0.30 -1.53; Cl 1.32 1.32 -1.09; Cl 0.79 -2.07 -0.59; Cl 1.11 -0.26 1.95; Zn -1.88 -2.85 -0.37; C -2.02 -4.05 -1.90; H -3.05 -4.46 -1.95; H -1.37 -4.92 -1.69; C -1.63 -3.44 -3.25; H -2.31 -2.61 -3.53; H -0.61 -3.02 -3.23; H -1.66 -4.17 -4.07; C -2.04 -1.93 1.38; H -1.27 -1.17 1.65; H -1.82 -2.69 2.14; C -3.42 -1.30 1.60; H -3.64 -0.53 0.84; H -3.52 -0.83 2.59; H -4.21 -2.07 1.52"}], "lowest_complexes_found": [{"what": "the products' complex", "enthalpy_over_the_free_reactants_at_298_K_kJ_mol": {"ωB97M-V": -190.5, "PW6B95-D3(BJ)": -183.9, "PBE0-D3(BJ)": -172.8, "r²SCAN-D4": -162.4, "range": "28.1 kJ/mol, 16% of their mean size", "signs": "agree"}, "entropy_at_298_K_J_mol_K": -198.3, "parting": ["Mo–Cl 2.52 Å, order 0.70", "Zn–C 4.24 Å, order 0.00"], "forming": ["Mo–C 2.13 Å, order 0.99", "Zn–Cl 2.37 Å, order 0.44"], "other_bonds_between_the_two": ["Mo–C 2.45 Å, order 0.28", "Mo–H 1.98 Å, order 0.25", "Cl–Zn 2.39 Å, order 0.41", "Cl–Zn 2.56 Å, order 0.24"], "charge_on_the_first_reactants_atoms_e": -0.28, "spin_on_them": 1.0}, {"what": "the reactants' complex", "enthalpy_over_the_free_reactants_at_298_K_kJ_mol": {"ωB97M-V": -23.5, "PW6B95-D3(BJ)": -26.3, "PBE0-D3(BJ)": -23.1, "r²SCAN-D4": -26.3, "range": "3.2 kJ/mol, 13% of their mean size", "signs": "agree"}, "entropy_at_298_K_J_mol_K": -175.9, "parting": ["Mo–Cl 2.24 Å, order 1.10", "Zn–C 1.97 Å, order 0.96"], "forming": ["Mo–C 4.13 Å, order 0.00", "Zn–Cl 3.03 Å, order 0.05"], "charge_on_the_first_reactants_atoms_e": 0.17, "spin_on_them": 0.99}]}], "rates": {"°C": [100, 200, 300, 400], "log10_rate_constant_cm3_per_molecule_and_s": {"ωB97M-V": [-13.6, -14.1, -14.5, -14.7], "PW6B95-D3(BJ)": [-12.5, -13.3, -13.7, -14.1], "PBE0-D3(BJ)": [-13.3, -14.0, -14.3, -14.6], "r²SCAN-D4": [-13.0, -13.7, -14.1, -14.4], "range": [1.1, 0.8, 0.8, 0.6]}, "ωB97M-V_log10_chance_per_collision": [-4.0, -4.6, -4.9, -5.2], "ωB97M-V_limited_at_300_°C_by": "a saddle", "ωB97M-V_tunnelling_factor_at_the_highest_saddle": [1.0, 1.0, 1.0, 1.0]}, "doubts": ["Some of these results are doubtful; see the notes after them."], "notes_on_the_results": {"doubts": ["Its highest saddle lies below the free reactants in electronic energy, where transition-state theory overstates the rate. No barrier was sought on the way into the complex before it."]}, "run_times": ["search over shapes, conformers and spins, with the learned potential OrbMol-v2, 4 runs (6 to 15 atoms): 19 to 62 s each on 4 vCPUs (AMD EPYC, Intel Xeon).", "ωB97X-D3(BJ) relaxations and vibrations, and single points in four functionals, in PySCF (6 atoms): 1,621 s on 16 vCPUs (AMD EPYC).", "ωB97X-D3(BJ) relaxations and vibrations, and single points in four functionals, in PySCF, 2 runs (12 to 15 atoms): 303 to 2,024 s each on 8 vCPUs (AMD EPYC, Intel Xeon).", "ωB97X-D3(BJ) relaxations and vibrations, and single points in four functionals, in PySCF (9 atoms): 205 s on 4 vCPUs (AMD EPYC).", "search for a reaction's path, with the learned potential OrbMol-v2, 2 runs (21 atoms): 366 to 1,241 s each on 16 vCPUs (AMD EPYC, Intel Xeon).", "ωB97X-D3(BJ) saddle search and vibrations, and single points in four functionals, in PySCF (21 atoms): 16,939 s on 16 vCPUs (AMD EPYC).", "ωB97X-D3(BJ) relaxation of a complex, its vibrations, and single points in four functionals, in PySCF, 2 runs (21 atoms): 5,312 to 7,579 s each on 16 vCPUs (AMD EPYC, Intel Xeon).", "CCSD(T) in a triple-zeta basis, and MP2 in that and a quadruple-zeta one, in PySCF, 2 runs (6 to 15 atoms): 1,568 to 2,445 s each on 16 vCPUs (AMD EPYC).", "CCSD(T) in a triple-zeta basis, and MP2 in that and a quadruple-zeta one, in PySCF (12 atoms): 10,644 s on 32 vCPUs (Intel Xeon).", "CCSD(T) in a triple-zeta basis, and MP2 in that and a quadruple-zeta one, in PySCF (9 atoms): 350 s on 8 vCPUs (AMD EPYC)."]}